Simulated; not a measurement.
{"formula": "BaGeB2Se6", "space_group": "P1", "property": "Bader charges", "method": {"name": "r²SCAN, with Bader's analysis of the density", "program": "our DFT code", "known_error": "In our tests on over 100 crystals, our DFT code's and VASP's mean charges of an element differed by 0.01 e in the median, and by about 0.3 e at most, in perchlorates, where our DFT code's match a calculation with all the electrons."}, "notes": ["A Bader charge is not an oxidation state: in a salt it's usually smaller, and in an alloy it also counts how the atoms share the space.", "Our own script averages the atoms' charges, and gives any maximum of the density on a bond between two like atoms of a non-metal or metalloid to those atoms.", "The remaining notes are on the crystal's structure and ground state.", "The gap in r²SCAN is typically 20 to 30% too narrow, by our tests."], "structure": {"cell": {"a": 6.151, "b": 6.289, "c": 6.422, "alpha": 102.78, "beta": 98.16, "gamma": 100.88}, "sites": [["Ba", "1a", 0, 0, 0], ["Ge", "1a", 0.4555, 0.2016, 0.5928], ["B", "1a", 0.185, 0.6051, 0.4301], ["B", "1a", 0.6118, 0.4665, 0.1904], ["Se", "1a", 0.1144, 0.3165, 0.5376], ["Se", "1a", 0.3106, 0.565, 0.1492], ["Se", "1a", 0.3901, 0.8558, 0.6922], ["Se", "1a", 0.5648, 0.1526, 0.2479], ["Se", "1a", 0.7351, 0.4302, 0.8992], ["Se", "1a", 0.8817, 0.7108, 0.3939]], "relaxed_in": "r²SCAN", "starting_structure": "a guess, made by putting other elements into another crystal's structure, and relaxing or resizing it with learned potentials"}, "values": {"mean_charges_e": {"Ba": 1.52, "Ge": 0.96, "B": 0.8, "Se": -0.68}, "mean_basin_volumes_Å3": {"Ba": 28.3, "Ge": 15.9, "B": 7.0, "Se": 29.2}}, "ground_state": {"method": "r²SCAN", "program": "our DFT code", "energy_above_hull_meV_per_atom": 0, "magnetic_order": "none"}, "run_times": {"this_property": ["Our DFT code, r²SCAN single point with Bader charges (10 atoms, 180 k-points): 21 s on 16 vCPUs (AMD EPYC)."]}}